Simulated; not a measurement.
{"series": "Adsorption of single atoms on fluorinated bixbyite Y₂O₃(111), with 9.3 F per nm²", "what_changes": "the element", "about": "These values are gathered from the members' own records, and the series may have further members that aren't given here. A pair of members is compared in the methods that have both. The methods disagree on it if two put it in opposite orders, each by more than any stated margin, and it's otherwise too close to tell if one is within that margin. Signs are counted likewise. A percentage is null where the mean size is within the margin. Agreement between methods doesn't show that they're right.", "quantities": [{"quantity": "adsorption energy, in eV", "methods_and_checks": ["Plane-wave PAW DFT, with one adsorbate in a periodic slab's cell. A learned potential proposed the poses, r²SCAN+rVV10 relaxed the best, and the other functionals took its lowest structure, which they relaxed again on metals and left as it was elsewhere, so another form may be lower in them. Each value is for the lowest structure found in which the adsorbate stays whole, counted from the clean slab and the free adsorbate, and is negative for binding. A member that reacted in every start, or in effect in its lowest structure, is missing. Reactions weren't searched for and no barrier was calculated, so a member with no remark on a lower product may be only metastable too. Members can also differ in their cell, as each one's coverage shows, and unlike surfaces in their slab's thickness and in how fully they're ended."], "members": [{"member": "H", "note": "0.5 per nm²; H bonded to the surface's O at 0.96 Å; on a denser k-mesh than usual; this state may have a partly filled band, so its energy may depend more than usual on the coverage; its class is unchecked against measurements; its own record has a doubt", "rev-vdW-DF2": -1.08, "RPBE-D3": -0.76}, {"member": "N", "note": "0.5 per nm²; N bonded to the surface's Y at 2.24 Å, with 1 Y–O bond of the slab opened; its class is unchecked against measurements", "r²SCAN+rVV10": -1.58, "rev-vdW-DF2": -1.9, "RPBE-D3": -1.61, "HSE06-D3": -1.6, "ωB97M-V": -1.47}, {"member": "O", "note": "0.5 per nm²; O bonded to the surface's Y at 2.32 Å; its class is unchecked against measurements", "r²SCAN+rVV10": -2.46, "rev-vdW-DF2": -2.72, "RPBE-D3": -2.23, "HSE06-D3": -2.23, "ωB97M-V": -2.36}, {"member": "Cl", "note": "0.5 per nm²; Cl bonded to the surface's Y at 2.59 Å; this state may have a partly filled band, so its energy may depend more than usual on the coverage; its class is unchecked against measurements; its own record has a doubt", "rev-vdW-DF2": -1.41, "RPBE-D3": -1.15, "HSE06-D3": -0.6}]}]}